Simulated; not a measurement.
{"formula": "Sc6PoO12", "space_group": "R-3", "property": "effective masses", "method": {"name": "r²SCAN without spin–orbit coupling or phonons, as the bare bands' conductivity masses, averaged over each edge's carriers at 300 K", "program": "The DFT code and BoltzTraP2 26.3.1", "known_error": "We have no test on bands as narrow as its electrons', whose masses depend strongly on the functional, and whose real carriers often hop as small polarons, while in our tests the holes' masses of nine semiconductors were 13% off HSE06's."}, "notes": ["A carrier's mass is the harmonic mean over directions.", "The distance to the next band is the least at one k-point, among the states within 0.1 eV of the edge.", "A density-of-states mass gives the effective density of states at 300 K, and can lie under the conductivity mass where a band isn't parabolic.", "Spin–orbit coupling on its heavy atoms can change the masses markedly.", "The remaining notes are on the crystal's structure and ground state.", "Nearly all the compounds of Po from which the hull is built are copies of like elements' compounds, so a missing competing phase is likelier than usual."], "caution": "The crystal's structure or ground state is in some doubt; see the notes after the results.", "structure": {"cell": {"a": 9.371, "c": 8.793}, "sites": [["Sc", "18f", 0.0301, 0.2456, 0.6379], ["Po", "3a", 0, 0, 0], ["O", "18f", 0.0238, 0.195, 0.8787], ["O", "18f", 0.0234, 0.2153, 0.3939]], "relaxed_in": "r²SCAN", "starting_structure": "a guess, made by putting other elements into another crystal's structure, with its cell estimated from like compounds, by learned potentials and a fit to DFT's volumes"}, "values": {"electron_mass_mₑ": 4.8, "electron_masses_by_direction_mₑ": {"in the ab plane": 4.0, "along c": 8.0}, "electron_density_of_states_mass_mₑ": 4.3, "effective_density_of_conduction_states_at_300_K_per_cm3": 2.2e+20, "conduction_bottom_at": "Γ", "distance_to_the_next_conduction_band_eV": 2.59, "hole_mass_mₑ": 2.9, "hole_masses_by_direction_mₑ": {"in the ab plane": 5.2, "along c": 1.5}, "hole_density_of_states_mass_mₑ": 3.4, "effective_density_of_valence_states_at_300_K_per_cm3": 1.6e+20, "valence_top_at": "Γ", "distance_to_the_next_valence_band_eV": 0.11}, "ground_state": {"method": "r²SCAN", "program": "dft", "energy_above_hull_meV_per_atom": 14, "magnetic_order": "none"}, "notes_on_the_results": {"notes": ["The remaining notes are on the crystal's structure and ground state.", "Spin–orbit coupling narrows the gap in r²SCAN little, if at all. In our tests on such compounds of Pb, Bi or Po, that gap was typically 20 to 30% narrower than HSE06's, which may itself be too wide."]}, "run_times": {"this_property": ["r²SCAN single point with band energies, 5 runs (19 atoms, 54 k-points): from 5 s (bands at 107 k-points) to 41 s (bands at 293 k-points) on 16 vCPUs, summing to 1.7 min.", "BoltzTraP2, band interpolation and Boltzmann transport (19 atoms, 6 bands, 422 irreducible k-points): 6 s on 4 vCPUs (AMD EPYC).", "Together these used 27 vCPU-minutes."]}}